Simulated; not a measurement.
{"formula": "MgSb2F12", "space_group": "C2", "property": "Raman spectrum", "method": {"name": "harmonic modes at Γ, from force constants by displacements in r²SCAN+rVV10, and Born charges and Raman tensors by perturbation theory in r²SCAN, with Placzek's formula for a powder's areas at 532 nm and 300 K, off resonance", "program": "The DFT code, with our own scripts for the modes, their symmetries and their areas", "known_error": "In our tests on 40 insulators, half of 110 measured Raman lines were met within 1.4%, and nine in ten within 7%; the line of largest area was the one that is measured strongest in 8 of 10 crystals (whose spectra we took from memory), and no efficiency was set against a measured one."}, "notes": ["Strongest means of largest area. Widths aren't calculated, and a narrow line may stand taller.", "Only a few kinds of bond are examined in naming a mode's motion, so it may also stretch others.", "Stability away from Γ wasn't calculated.", "The values leave out spin–orbit coupling.", "The remaining notes are on the crystal's structure and ground state.", "The gap of a halide in r²SCAN+rVV10 is typically 25 to 35% too narrow, by our tests."], "caution": "The crystal's structure or ground state is in some doubt; see the notes after the results.", "structure": {"cell": {"a": 4.894, "b": 8.456, "c": 9.285, "beta": 100.61}, "sites": [["Mg", "2a", 0, 0, 0], ["Sb", "4c", 0.0932, 0.6668, 0.2653], ["F", "4c", 0.0931, 0.8254, 0.8723], ["F", "4c", 0.1255, 0.5188, 0.872], ["F", "4c", 0.1487, 0.1558, 0.8724], ["F", "4c", 0.1986, 0.6712, 0.6326], ["F", "4c", 0.202, 0.3289, 0.6339], ["F", "4c", 0.2149, 0.0009, 0.6329]], "relaxed_in": "r²SCAN+rVV10", "starting_structure": "a guess, made by putting other elements into another crystal's structure, and relaxing or resizing it with learned potentials"}, "values": {"lines_allowed_by_symmetry": 42, "strongest_line_cm-1": 624, "strongest_line_percent_of_area": 36, "strongest_line_efficiency_1e-9_per_cm_per_sr": 50, "total_efficiency_1e-9_per_cm_per_sr": 140, "lines": [{"frequency_cm-1": 66, "symmetry": "B", "area_percent_of_strongest": "<1", "kinetic_energy_and_motion": "F 52%, Sb 48%"}, {"frequency_cm-1": 70, "symmetry": "A", "area_percent_of_strongest": 2, "kinetic_energy_and_motion": "F 51%, Sb 49%"}, {"frequency_cm-1": 108, "symmetry": "A", "area_percent_of_strongest": 13, "kinetic_energy_and_motion": "Sb 54%, F 46%"}, {"frequency_cm-1": 113, "symmetry": "B", "area_percent_of_strongest": "<1", "kinetic_energy_and_motion": "F 96%"}, {"frequency_cm-1": 117, "symmetry": "A", "area_percent_of_strongest": "<1", "kinetic_energy_and_motion": "F 95%"}, {"frequency_cm-1": 138, "symmetry": "B", "area_percent_of_strongest": "<1", "kinetic_energy_and_motion": "F 94%"}, {"frequency_cm-1": 140, "symmetry": "A", "area_percent_of_strongest": "<1", "kinetic_energy_and_motion": "F 96%"}, {"frequency_cm-1": 152, "symmetry": "B", "area_percent_of_strongest": "<1", "kinetic_energy_and_motion": "F 96%"}, {"frequency_cm-1": 168, "symmetry": "A", "area_percent_of_strongest": 6, "kinetic_energy_and_motion": "F 97%"}, {"frequency_cm-1": 178, "symmetry": "B", "area_percent_of_strongest": 4, "kinetic_energy_and_motion": "F 98%"}, {"frequency_cm-1": 189, "symmetry": "A", "area_percent_of_strongest": 4, "kinetic_energy_and_motion": "F 98%"}, {"frequency_cm-1": 197, "symmetry": "B", "area_percent_of_strongest": "<1", "kinetic_energy_and_motion": "F 97%"}, {"frequency_cm-1": 204, "symmetry": "A", "area_percent_of_strongest": "<1", "kinetic_energy_and_motion": "F 97%"}, {"frequency_cm-1": 216, "symmetry": "B", "area_percent_of_strongest": "<1", "kinetic_energy_and_motion": "F 85%"}, {"frequency_cm-1": 232, "symmetry": "B", "area_percent_of_strongest": "<1", "kinetic_energy_and_motion": "F 78%, Sb 21%"}, {"frequency_cm-1": 238, "symmetry": "B", "area_percent_of_strongest": 3, "kinetic_energy_and_motion": "F 64%, Sb 22%"}, {"frequency_cm-1": 241, "symmetry": "A", "area_percent_of_strongest": 3, "kinetic_energy_and_motion": "F 63%, Sb 21%, Mg 16%"}, {"frequency_cm-1": 251, "symmetry": "B", "area_percent_of_strongest": 2, "kinetic_energy_and_motion": "F 77%, Sb 23%"}, {"frequency_cm-1": 255, "symmetry": "A", "area_percent_of_strongest": 2, "kinetic_energy_and_motion": "F 77%, Sb 23%"}, {"frequency_cm-1": 265, "symmetry": "A", "area_percent_of_strongest": 17, "kinetic_energy_and_motion": "F 100%"}, {"frequency_cm-1": 278, "symmetry": "B", "area_percent_of_strongest": 5, "kinetic_energy_and_motion": "F 73%, Mg 25%"}, {"frequency_cm-1": 279, "symmetry": "A", "area_percent_of_strongest": 5, "kinetic_energy_and_motion": "F 74%, Mg 24%"}, {"frequency_cm-1": 293, "symmetry": "B", "area_percent_of_strongest": 2, "kinetic_energy_and_motion": "F 95%"}, {"frequency_cm-1": 297, "symmetry": "A", "area_percent_of_strongest": 13, "kinetic_energy_and_motion": "F 83%, Sb 17%"}, {"frequency_cm-1": 307, "symmetry": "B", "area_percent_of_strongest": 5, "kinetic_energy_and_motion": "F 91%"}, {"frequency_cm-1": 308, "symmetry": "A", "area_percent_of_strongest": 6, "kinetic_energy_and_motion": "F 93%"}, {"frequency_cm-1": 335, "symmetry": "A", "area_percent_of_strongest": 7, "kinetic_energy_and_motion": "F 96%"}, {"frequency_cm-1": 367, "symmetry": "B", "area_percent_of_strongest": 1, "kinetic_energy_and_motion": "F 49%, Mg 47%"}, {"frequency_cm-1": 368, "symmetry": "A", "area_percent_of_strongest": 1, "kinetic_energy_and_motion": "F 48%, Mg 47%"}, {"frequency_cm-1": 397, "symmetry": "B", "area_percent_of_strongest": "<1", "kinetic_energy_and_motion": "Mg 68%, F 23%"}, {"frequency_cm-1": 495, "symmetry": "A", "area_percent_of_strongest": "<1", "kinetic_energy_and_motion": "F 97%; stretches Sb–F"}, {"frequency_cm-1": 495, "symmetry": "B", "area_percent_of_strongest": "<1", "kinetic_energy_and_motion": "F 97%; stretches Sb–F"}, {"frequency_cm-1": 516, "symmetry": "B", "area_percent_of_strongest": "<1", "kinetic_energy_and_motion": "F 96%; stretches Sb–F"}, {"frequency_cm-1": 516, "symmetry": "A", "area_percent_of_strongest": "<1", "kinetic_energy_and_motion": "F 96%; stretches Sb–F"}, {"frequency_cm-1": 589, "symmetry": "B", "area_percent_of_strongest": "<1", "kinetic_energy_and_motion": "F 87%; stretches Sb–F"}, {"frequency_cm-1": 624, "symmetry": "A", "area_percent_of_strongest": 100, "kinetic_energy_and_motion": "F 95%; stretches Sb–F"}, {"frequency_cm-1": 683, "symmetry": "B", "area_percent_of_strongest": "<1", "kinetic_energy_and_motion": "F 86%; stretches Sb–F"}, {"frequency_cm-1": 685, "symmetry": "A", "area_percent_of_strongest": 6, "kinetic_energy_and_motion": "F 84%, Sb 16%; stretches Sb–F"}, {"frequency_cm-1": 695, "symmetry": "B", "area_percent_of_strongest": 5, "kinetic_energy_and_motion": "F 85%; stretches Sb–F"}, {"frequency_cm-1": 696, "symmetry": "A", "area_percent_of_strongest": "<1", "kinetic_energy_and_motion": "F 85%, Sb 15%; stretches Sb–F"}, {"frequency_cm-1": 696, "symmetry": "B", "area_percent_of_strongest": "<1", "kinetic_energy_and_motion": "F 88%; stretches Sb–F"}, {"frequency_cm-1": 716, "symmetry": "A", "area_percent_of_strongest": 59, "kinetic_energy_and_motion": "F 83%, Sb 17%; stretches Sb–F"}], "optical_modes_by_where_symmetry_allows_them": {"Raman and infrared": "21A + 21B"}, "mean_electronic_permittivity": 2.12}, "ground_state": {"method": "r²SCAN+rVV10", "program": "dft", "energy_above_hull_meV_per_atom": 9, "magnetic_order": "none"}, "notes_on_the_results": {"notes": ["In the vibration at 624 cm⁻¹, with the largest move of an atom taken as 0.1 Å, the first-order changes of length include +0.02 to +0.11 Å for Sb–F (1.85 to 1.96 Å long, and changing most at 1.96) and −0.09 to −0.08 Å for Mg–F (2.00 Å long).", "For the three strongest lines, the sites with at least 15% of the kinetic energy are: F2 (28%), F1 (28%) and F3 (27%) in the A line at 624 cm⁻¹; F5 (34%), F6 (32%) and Sb (17%) in the A line at 716 cm⁻¹; F3 (28%), F1 (28%) and F2 (24%) in the A line at 265 cm⁻¹. An element's sites are numbered in the structure's order.", "Polar modes are given at their transverse frequencies, with only the Raman area that is scattered within about 15 cm⁻¹ of those. Their longitudinal and oblique waves scatter at other frequencies, up to 733 cm⁻¹, and are left out of the lines, the total and the shares.", "The remaining notes are on the crystal's structure and ground state.", "The crystal's relaxation began in space group P1 with 15 atoms in the primitive cell, and ended within 0.03 Å of the higher symmetry of space group C2.", "The crystal lies 9 meV per atom above another structure of this formula, one built by analogy with a form of MnSb₂F₁₂, in space group P-1."]}, "run_times": {"this_property": ["r²SCAN+rVV10 finite-difference Γ-point phonons with their ground state (15 atoms, 60 k-points): 5.3 min on 16 vCPUs (Intel Xeon).", "r²SCAN DFPT permittivity and Born charges with their ground state (15 atoms, 60 k-points, further k-points of its own for the field's response): 9 s on 16 vCPUs (AMD EPYC).", "r²SCAN DFPT Raman tensors and χ⁽²⁾ with their ground state (15 atoms, 32 k-points, further k-points of its own for the field's response): 90 s on 16 vCPUs (Intel Xeon).", "Together these used 1.9 vCPU-hours."]}}